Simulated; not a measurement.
{"formula": "K4Sb3", "space_group": "Cmcm", "property": "Bader charges", "method": {"name": "r²SCAN+rVV10, with Bader's analysis of the density", "program": "our DFT code", "known_error": "In our tests on over 100 crystals, our DFT code's and VASP's mean charges of an element differed by 0.01 e in the median, and by about 0.3 e at most, in perchlorates, where our DFT code's match a calculation with all the electrons."}, "notes": ["Sites are numbered by element in the order of the structure's list, and are given only where an element's atoms differ by 0.05 e or more.", "A Bader charge is not an oxidation state: in a salt it's usually smaller, and in an alloy it also counts how the atoms share the space.", "Our own script averages the atoms' charges, and gives any maximum of the density on a bond between two like atoms of a non-metal or metalloid to those atoms.", "Electrons between the atoms, as in an electride, count as an atom's unless the density has a maximum there.", "The values leave out spin–orbit coupling."], "structure": {"cell": {"a": 5.361, "b": 12.256, "c": 16.746}, "sites": [["K", "4a", 0, 0, 0], ["K", "4c", 0, 0.029, 0.25], ["K", "8f", 0, 0.3058, 0.1063], ["Sb", "4c", 0, 0.7338, 0.25], ["Sb", "8f", 0, 0.3923, 0.6111]], "relaxed_in": "r²SCAN+rVV10", "starting_structure": "a guess, made by putting other elements into another crystal's structure, and relaxing or resizing it with learned potentials"}, "values": {"mean_charges_e": {"K": 0.75, "Sb": -1.0}, "charges_of_unlike_sites_e": {"Sb1": -0.6, "Sb2": -1.2}, "mean_basin_volumes_Å3": {"K": 25.2, "Sb": 58.1}}, "ground_state": {"method": "r²SCAN+rVV10", "program": "our DFT code", "energy_above_hull_meV_per_atom": 11, "magnetic_order": "none"}, "run_times": {"this_property": ["Our DFT code, r²SCAN+rVV10 single point with Bader charges (14 atoms, 160 k-points): 18 s on 16 vCPUs (Intel Xeon)."]}}